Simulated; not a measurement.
{"formula": "Pd8Pt2Sb", "space_group": "C2/m", "property": "orbital make-up of the electronic states", "method": {"name": "r²SCAN, with Löwdin's projections of the states", "program": "our DFT code", "known_error": "In our tests on 61 crystals, our DFT code and VASP agreed within 0.05 eV on a centre and 1 point on a share nine times in ten, but another choice of orbitals often changes a share by 10 to 60% of itself, and typically moves a centre by 0.1 eV, or by 0.3 for an early metal's d and 0.7 for a metal's p."}, "notes": ["Our DFT code projects the states on free atoms' orbitals, made orthogonal by Löwdin's method, and our own script averages over energy, so counts and shares are approximate.", "A shell's centre is the mean energy of the middle 80% of its filled states, over all its element's atoms, and its marks are the means around their 10% and 90% points. Its count includes its share of the bonds, so a formally empty shell has one too.", "Energies are from the Fermi level, and states are counted down to −12 eV, or −17 for Sb 5s and Sb 5p. A shell may have gaps between its marks, so its centre is a mean and needn't be a level. Weight in a distant band can pull a mark far out, and the centre too.", "Densities of states are of both spins, and are converged to about 5%, except beside narrow peaks and in dips. Those at the Fermi level are averaged over about 0.1 eV, so beside a steep edge they take in its tail.", "The rest of the states lies in shells that aren't named, such as most elements' outer s, or in no orbital, as between the atoms. Most metals' empty p shells aren't projected on, so their neighbours' counts and shares take in part of that weight.", "These states are calculated without spin–orbit coupling, which would split Pt 5d and Sb 5p."], "structure": {"cell": {"a": 14.234, "b": 3.981, "c": 6.149, "beta": 104.15}, "sites": [["Pd", "4i", 0.0911, 0, 0.4521], ["Pd", "4i", 0.1823, 0, 0.9074], ["Pd", "4i", 0.363, 0, 0.8189], ["Pd", "4i", 0.4541, 0, 0.2727], ["Pt", "4i", 0.2736, 0, 0.3669], ["Sb", "2a", 0, 0, 0]], "relaxed_in": "r²SCAN", "starting_structure": "a guess, made by putting other elements into another crystal's structure, and relaxing or resizing it with learned potentials"}, "values": {"filled_shells": {"Pd 4d": {"electrons_per_atom": 9.3, "centre_eV": -2.66, "lower_mark_eV": -4.9, "upper_mark_eV": -0.6}, "Pt 5d": {"electrons_per_atom": 9.0, "centre_eV": -2.85, "lower_mark_eV": -5.1, "upper_mark_eV": -0.4}, "Sb 5s": {"electrons_per_atom": 1.5, "centre_eV": -10.42, "lower_mark_eV": -11.4, "upper_mark_eV": -3.1}, "Sb 5p": {"electrons_per_atom": 3.0, "centre_eV": -4.92, "lower_mark_eV": -6.3, "upper_mark_eV": -1.6}}, "states_at_the_fermi_level_per_eV_per_atom": 1.01, "mean_states_per_eV_per_atom_in_ranges_from_the_fermi_level": {"−1.5 to 0 eV": 1.56, "−0.3 to 0 eV": 1.54, "0 to 0.3 eV": 0.7, "0 to 1.5 eV": 0.43}, "shares_at_the_fermi_level_percent": {"Pd 4d": 65, "Pt 5d": 26, "Sb 5p": 2, "Sb 5s": 1, "the rest": 6}, "states_at_the_fermi_level_per_eV_per_atom_of_its_element": {"Pd 4d": 0.89, "Pt 5d": 1.46, "Sb 5s": 0.11, "Sb 5p": 0.26}}, "ground_state": {"method": "r²SCAN", "program": "our DFT code", "energy_above_hull_meV_per_atom": 7, "magnetic_order": "none"}, "notes_on_the_results": {"notes": ["Within 1.5 eV of the Fermi level the density of states, per eV and atom and averaged over about 0.1 eV, is highest (1.79) at the lower end of that range. Within 1.5 eV of the Fermi level it is lowest (0.28) at the upper end of that range."]}, "run_times": {"this_property": ["Our DFT code, r²SCAN single point with density of states (11 atoms, 486 k-points, 3,179-point k-mesh for the density of states): 77 s on 16 vCPUs (AMD EPYC)."]}}